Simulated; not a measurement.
{"material": "P-1 HfZrO₄(101) [baddeleyite (-101)] on P2₁ Te₂O₅(001)", "family": "junctions of semiconductors and insulators", "design": {"substrate": "Te2O5", "film": "HfZrO4", "fit": 1}, "method": "One abrupt interface between two stoichiometric slabs in vacuum, at 0 K, with the film strained to the substrate. Indices are on the axes of each space group's standard setting. Each crystal was relaxed beforehand in r²SCAN+rVV10 in VASP. The learned potential PET-MAD ranked its faces and endings, and with D3 chose the arrangement, and but for magnetic metals and some other magnets set the film's thinning and inner displacements and each slab's far face, which DFT holds as they are. r²SCAN+rVV10 in our DFT code (PAW, 480 eV, dipole correction) relaxed up to 6 Å on each side of the interface, and the same atoms of each slab alone, for up to three pairs of endings. The values are those of the pair with the highest work of separation less the cost of its two cuts, which is the potential's less what the bare slabs gain in DFT. Band edges are those of the unstrained bulk crystals in HSE06, plus any spin–orbit shift from r²SCAN in VASP, lined up by the atoms' potentials in each slab's middle, and followed to the interface along any field there.", "check_against_measurements": {"summary": "The valence offsets were compared with published measurements on 103 pairs, whatever face was measured, and the conduction offsets on 40, many of them derived from measured gaps. They were 0.91 and 0.93 eV off (root mean square). Half of the valence offsets were within 0.38 eV, but 19 missed by over 1 eV, and the worst by 3.9 eV. Sorted afterwards, those with a face that is said to be made neutral by a partly filled plane, or with a warning of a field, did no better than predicting no change, and those with a gap of over 6 eV were about 1.2 eV off. The work and the dipole are unchecked. About a fifth of the library was added after this comparison: most of its magnets, ordered alloys and semimetals, every crystal of over 24 atoms, and those with Pr, Nd or a noble gas.", "properties": {"valence offset": {"bar": "missed, with a mean error in a change of 0.92 eV, against a bar of 0.35 and 1.76 for predicting no change", "least_change_taken_as_resolved": "0.95 eV"}, "conduction offset": {"bar": "missed, with a mean error in a change of 0.70 eV, against a bar of 0.35 and 1.42 for predicting no change", "least_change_taken_as_resolved": "0.95 eV"}}}, "warnings": ["Under this face, HfZrO₄'s ordered cell has planes with unlike shares of Hf and Zr, where a random alloy's are alike. So its bare levels and the values belong to this ordering and ending, and needn't be the alloy's.", "HfZrO₄ is a small ordered cell, which stands for a crystal whose mixed atoms are usually disordered. Its gap and band edges may differ from a random one's by a few tenths of an eV.", "Nothing tests how far the two crystals would react in time, or whether this interface could be grown. Other faces, endings or oxygen contents can give very different values."], "caution": "Some of these results are doubtful; see the notes after them.", "substrate": {"formula": "Te2O5", "space_group": "P2_1", "lattice_lengths_A": [5.371, 4.681, 7.903], "face": "(001)", "cells_in_the_ending": 1, "outer_planes_before_relaxing": "O, Te at 0.8 Å, O₂ at 2.1 Å, O₂ at 3.0 Å (the cut goes through a plane of O₂, and leaves it partly filled, with O)", "on_the_relaxed_bare_face": "each element's outermost atom lies at a depth of 0.0 Å for O and 0.8 Å for Te", "hse06_gap_eV": 3.33, "r2scan_rvv10_gap_without_spin_orbit_coupling_eV": 2.56, "spin_orbit_coupling_included": true, "bare_ionisation_energy_eV": 8.28, "bare_electron_affinity_eV": 4.95}, "film": {"formula": "HfZrO4", "space_group": "P-1", "lattice_lengths_A": [5.118, 5.194, 5.295], "face": "(101)", "cells_in_the_ending": 1, "outer_planes_before_relaxing": "O, HfO at 0.7 Å, HfO at 1.1 Å, O₂ at 1.9 Å (the cut goes through a plane of O₂, and leaves it partly filled, with O)", "on_the_relaxed_bare_face": "each element's outermost atom lies at a depth of 0.0 Å for O, 0.8 Å for Hf and 2.2 Å for Zr", "note": "The lattice lengths are the unstrained crystal's, and the bare levels the strained film's.", "hse06_gap_eV": 5.37, "r2scan_rvv10_gap_without_spin_orbit_coupling_eV": 4.29, "spin_orbit_coupling_included": true, "bare_ionisation_energy_eV": 6.88, "bare_electron_affinity_eV": 1.51}, "fit": "2 cells of HfZrO₄(101) on 3 of Te₂O₅(001), with [010] along [100], in 75.4 Å² and 246 atoms; the film is strained by +4.2% and +3.4% in the plane and −3.9% along its normal", "values": {"valence_offset_eV": 0.04, "conduction_offset_eV": 2.08, "work_of_separation_J_per_m2": 1.28, "shortest_distance_across_A": 1.94, "interface_dipole_eV": -1.36, "alignment": "between types I and II, as the two valence edges are nearly level"}, "standard_errors": {}, "definitions": {"valence_offset_eV": "The film's valence edge less the substrate's.", "conduction_offset_eV": "The film's conduction edge less the substrate's.", "work_of_separation_J_per_m2": "The energy to part the interface into two relaxed slabs, with the film still strained.", "shortest_distance_across_A": "The shortest distance between an atom of the substrate and one of the film.", "interface_dipole_eV": "How far joining raises the film's levels against the substrate's, from where a common vacuum level puts them."}, "search": ["the learned potential PET-MAD, with D3's dispersion, relaxed 64 placings of 2 pairs of endings, and has a work of separation of 1.35 J/m² for this one", "Te₂O₅ ends, before relaxing and in one cell of its face, in O, Te at 0.8 Å, O₂ at 2.1 Å, O₂ at 3.0 Å (the cut goes through a plane of O₂, and leaves it partly filled, with O)", "HfZrO₄ ends, before relaxing and in one cell of its face, in O, HfO at 0.7 Å, HfO at 1.1 Å, O₂ at 1.9 Å (the cut goes through a plane of O₂, and leaves it partly filled, with O)", "HfZrO₄'s indices are on its ordered cell's axes, and its (101) is the (-101) face of its parent baddeleyite"], "other_endings": ["in the same DFT with HfZrO₄ ending in O, ZrO at 0.7 Å, ZrO at 1.1 Å, O₂ at 1.9 Å (the cut goes through a plane of O₂, and leaves it partly filled, with O), which ranks 0.19 J/m² behind: valence offset +0.38 eV, conduction offset +2.42 eV, dipole −1.01 eV and work of separation 1.10 J/m², with a bare ionisation energy of 6.89 eV for HfZrO₄ and O–Te nearest across (its joined cell's furthest atom, of O, moved 1.56 Å; less sure, for a rearranged joined cell and the start of a reaction or of mixing)"], "bonding": "shortest distance across 1.94 Å (O–Te, the film's atom first); contacts within 1.17 times their covalent radii and 0.7 Å of both atoms' shortest: O–Te 1.3 per nm² at 1.94 Å, Hf–O 4.0 per nm² at 2.07–2.18 Å", "structure": {"cell_A": [[0.0, 5.371, 0.0], [-14.042, 0.0, 0.0], [0.0, 0.0, 56.0]], "symbols": "O Te O O O O Te Te O O O O Te O O Te O O O O Te Te O O O O Te O O Te O O O O Te Te O O O O Te O O Te O O O O Te Te O O O O Te O O Te O O O O Te Te O O O O Te O O Te O O O O Te Te O O O O Te O O Te O O O O Te Te O O O O Te O O Te O O O O Te Te O O O O Te O O Te O O O O Te Te O O O O Te O O Zr O O Zr O O Hf O O Hf O O Zr O O Zr O O Hf O O Hf O O Zr O O Zr O O Hf O O Hf O O Zr O O Zr O O Hf O O Hf O O Zr O O Zr O O Hf O O Hf O O Zr O O Zr O O Hf O O Hf O O Zr O O Zr O O Hf O O Hf O O Zr O O Zr O O Hf O O Hf O O Zr O O Zr O O Hf O O Hf O O Zr O O Zr O O Hf O O Hf O", "substrate_atoms": 126, "positions_from_the_learned_potential_A": [[-7.6, 0.84, 6.87], [-9.09, 1.3, 7.76], [-8.41, 2.68, 8.99], [-8.94, 5.3, 9.14], [-6.36, 1.24, 9.96], [-6.29, 3.91, 9.99], [-7.53, 2.62, 10.67], [-5.21, 5.28, 10.82], [-8.63, 3.98, 11.49], [-8.69, 1.3, 11.51], [-6.57, 2.54, 12.33], [-6.04, 5.24, 12.51], [-7.01, 1.25, 13.69], [-5.37, 1.57, 14.53], [-7.71, 2.97, 14.62], [-9.35, 3.29, 15.46], [-8.38, 4.67, 16.64], [-8.92, 2.01, 16.82], [-6.3, 3.3, 17.62], [-6.31, 0.62, 17.66], [-7.53, 4.66, 18.29], [-5.19, 1.94, 18.49], [-8.65, 0.62, 19.12], [-8.64, 3.31, 19.16], [-6.58, 4.59, 19.96], [-6.04, 1.94, 20.14], [-7.01, 3.32, 21.32], [-5.37, 3.63, 22.15], [-7.71, 5.04, 22.25], [-9.35, 5.35, 23.09], [-8.39, 1.39, 24.25], [-8.91, 4.09, 24.47], [-6.43, 5.23, 25.22], [-6.22, 2.52, 25.26], [-7.58, 1.31, 25.92], [-5.24, 3.95, 26.04], [-8.57, 2.73, 26.74], [-8.66, 5.37, 26.81], [-6.62, 1.28, 27.61], [-6.05, 3.89, 27.79], [-6.84, 5.26, 28.92], [-5.21, 0.55, 29.59], [-2.92, 0.84, 6.87], [-4.41, 1.3, 7.76], [-3.73, 2.68, 8.99], [-4.26, 5.3, 9.14], [-1.68, 1.24, 9.96], [-1.61, 3.91, 9.99], [-2.85, 2.62, 10.67], [-0.53, 5.28, 10.82], [-3.95, 3.98, 11.49], [-4.0, 1.3, 11.51], [-1.89, 2.54, 12.33], [-1.36, 5.24, 12.51], [-2.33, 1.25, 13.69], [-0.69, 1.57, 14.53], [-3.03, 2.97, 14.62], [-4.67, 3.29, 15.46], [-3.7, 4.67, 16.64], [-4.24, 2.01, 16.82], [-1.62, 3.3, 17.62], [-1.63, 0.62, 17.66], [-2.85, 4.66, 18.29], [-0.5, 1.94, 18.49], [-3.97, 0.62, 19.12], [-3.96, 3.31, 19.16], [-1.9, 4.59, 19.96], [-1.36, 1.94, 20.14], [-2.33, 3.32, 21.32], [-0.69, 3.63, 22.15], [-3.03, 5.04, 22.25], [-4.67, 5.35, 23.09], [-3.63, 1.35, 24.33], [-4.22, 4.04, 24.43], [-1.75, 5.2, 25.45], [-1.47, 2.52, 25.53], [-2.87, 1.31, 26.05], [-0.44, 4.01, 26.26], [-3.91, 2.78, 26.78], [-4.22, 0.06, 26.75], [-2.25, 1.07, 27.87], [-1.24, 3.91, 28.01], [-2.87, 4.77, 28.79], [-2.22, 0.05, 30.38], [-12.28, 0.84, 6.87], [-13.77, 1.3, 7.76], [-13.09, 2.68, 8.99], [-13.62, 5.3, 9.14], [-11.04, 1.24, 9.96], [-10.97, 3.91, 9.99], [-12.21, 2.62, 10.67], [-9.89, 5.28, 10.82], [-13.31, 3.98, 11.49], [-13.37, 1.3, 11.51], [-11.25, 2.54, 12.33], [-10.72, 5.24, 12.51], [-11.69, 1.25, 13.69], [-10.05, 1.57, 14.53], [-12.39, 2.97, 14.62], [-14.03, 3.29, 15.46], [-13.06, 4.67, 16.64], [-13.6, 2.01, 16.82], [-10.98, 3.3, 17.62], [-10.99, 0.62, 17.66], [-12.21, 4.66, 18.29], [-9.87, 1.94, 18.49], [-13.33, 0.62, 19.12], [-13.32, 3.31, 19.16], [-11.26, 4.59, 19.96], [-10.72, 1.94, 20.14], [-11.69, 3.32, 21.32], [-10.05, 3.63, 22.15], [-12.39, 5.04, 22.25], [-14.03, 5.35, 23.09], [-13.11, 1.39, 24.3], [-13.64, 4.1, 24.51], [-11.05, 5.3, 25.22], [-10.94, 2.63, 25.22], [-12.19, 1.34, 25.94], [-9.89, 3.99, 26.12], [-13.15, 2.78, 26.83], [-13.36, 0.1, 26.9], [-11.01, 1.34, 27.46], [-10.64, 4.06, 27.83], [-11.16, 0.36, 29.1], [-9.44, 0.93, 29.77], [-13.42, 4.43, 49.13], [-4.54, 4.7, 48.28], [-2.57, 0.44, 48.59], [-2.92, 3.3, 48.29], [-1.12, 4.49, 48.14], [-12.32, 3.97, 46.67], [-4.79, 1.23, 47.6], [-2.67, 1.71, 46.91], [-0.62, 0.59, 46.73], [-0.94, 3.09, 46.61], [-13.06, 2.03, 46.21], [-3.92, 2.37, 45.43], [-2.83, 5.22, 45.77], [-0.87, 4.73, 44.87], [-12.86, 0.48, 44.79], [-13.39, 3.21, 44.49], [-4.25, 4.24, 44.57], [-2.23, 3.65, 43.8], [-1.02, 0.96, 43.63], [-13.04, 1.64, 43.02], [-3.95, 0.56, 42.88], [-4.49, 3.13, 42.69], [-2.41, 2.05, 42.54], [-0.39, 2.73, 41.92], [-13.22, 0.04, 41.76], [-4.2, 4.75, 41.1], [-2.13, 0.47, 40.97], [-2.66, 3.23, 40.78], [-0.58, 4.32, 40.65], [-12.62, 3.66, 39.99], [-4.39, 0.97, 39.82], [-2.37, 1.65, 39.21], [-0.29, 0.58, 39.06], [-0.84, 3.14, 38.87], [-12.8, 2.06, 38.73], [-3.76, 2.74, 38.11], [-2.55, 0.05, 37.94], [-0.55, 4.77, 37.29], [-12.52, 0.49, 37.15], [-13.05, 3.24, 36.97], [-3.95, 4.33, 36.84], [-1.95, 3.67, 36.18], [-0.73, 0.98, 36.01], [-12.76, 1.69, 35.38], [-3.66, 0.59, 35.29], [-4.18, 3.14, 35.07], [-2.1, 2.08, 34.9], [-0.07, 2.76, 34.28], [-12.87, 0.16, 34.06], [-3.88, 4.75, 33.52], [-1.89, 0.5, 33.35], [-2.35, 3.26, 33.16], [-0.32, 4.41, 32.91], [-5.22, 3.71, 32.35], [-4.14, 1.06, 32.37], [-2.07, 1.72, 31.56], [-0.03, 0.55, 31.58], [-0.52, 3.04, 31.36], [-12.72, 1.98, 31.52], [-3.51, 2.63, 30.43], [-6.4, 4.43, 49.13], [-11.57, 4.7, 48.28], [-9.59, 0.44, 48.59], [-9.94, 3.3, 48.29], [-8.14, 4.49, 48.14], [-5.3, 3.97, 46.67], [-11.81, 1.23, 47.6], [-9.7, 1.71, 46.91], [-7.64, 0.59, 46.73], [-7.96, 3.09, 46.61], [-6.03, 2.03, 46.21], [-10.94, 2.37, 45.43], [-9.86, 5.22, 45.77], [-7.89, 4.73, 44.87], [-5.84, 0.48, 44.79], [-6.37, 3.21, 44.49], [-11.27, 4.24, 44.57], [-9.25, 3.65, 43.8], [-8.04, 0.96, 43.63], [-6.02, 1.64, 43.02], [-10.97, 0.56, 42.88], [-11.51, 3.13, 42.69], [-9.43, 2.05, 42.54], [-7.41, 2.73, 41.92], [-6.2, 0.04, 41.76], [-11.22, 4.75, 41.1], [-9.15, 0.47, 40.97], [-9.68, 3.23, 40.78], [-7.6, 4.32, 40.65], [-5.6, 3.66, 39.99], [-11.41, 0.97, 39.82], [-9.39, 1.65, 39.21], [-7.31, 0.58, 39.06], [-7.86, 3.14, 38.87], [-5.78, 2.06, 38.73], [-10.78, 2.74, 38.11], [-9.57, 0.05, 37.94], [-7.57, 4.77, 37.29], [-5.5, 0.49, 37.15], [-6.02, 3.24, 36.97], [-10.97, 4.33, 36.84], [-8.97, 3.67, 36.18], [-7.75, 0.98, 36.01], [-5.73, 1.63, 35.37], [-10.64, 0.62, 35.25], [-11.18, 3.18, 35.04], [-9.09, 2.09, 34.88], [-7.1, 2.69, 34.24], [-5.92, 5.37, 34.17], [-10.89, 4.81, 33.47], [-8.81, 0.43, 33.35], [-9.31, 3.21, 33.02], [-7.2, 4.31, 32.88], [-12.24, 3.74, 32.38], [-10.96, 1.01, 32.1], [-8.82, 1.61, 31.62], [-7.07, 0.54, 31.46], [-7.37, 3.02, 31.16], [-5.3, 2.04, 31.14], [-12.06, 1.99, 29.71]], "relaxed_positions_A": [[-7.6, 0.84, 6.87], [-9.09, 1.3, 7.76], [-8.41, 2.68, 8.99], [-8.94, 5.3, 9.14], [-6.36, 1.24, 9.96], [-6.29, 3.91, 9.99], [-7.53, 2.62, 10.67], [-5.21, 5.28, 10.82], [-8.63, 3.98, 11.49], [-8.69, 1.3, 11.51], [-6.57, 2.54, 12.33], [-6.04, 5.24, 12.51], [-7.01, 1.25, 13.69], [-5.37, 1.57, 14.53], [-7.71, 2.97, 14.62], [-9.35, 3.29, 15.46], [-8.38, 4.67, 16.64], [-8.92, 2.01, 16.82], [-6.3, 3.3, 17.62], [-6.31, 0.62, 17.66], [-7.53, 4.66, 18.29], [-5.19, 1.94, 18.49], [-8.65, 0.62, 19.12], [-8.64, 3.31, 19.16], [-6.58, 4.59, 19.96], [-6.04, 1.94, 20.14], [-7.01, 3.32, 21.32], [-5.37, 3.63, 22.15], [-7.71, 5.04, 22.25], [-9.35, 5.35, 23.09], [-8.38, 1.37, 24.24], [-8.93, 4.07, 24.44], [-6.42, 5.23, 25.22], [-6.25, 2.53, 25.26], [-7.58, 1.3, 25.92], [-5.23, 3.94, 26.02], [-8.6, 2.71, 26.7], [-8.66, 5.35, 26.76], [-6.66, 1.28, 27.61], [-6.04, 3.89, 27.76], [-6.81, 5.26, 28.92], [-5.16, 0.54, 29.52], [-2.92, 0.84, 6.87], [-4.41, 1.3, 7.76], [-3.73, 2.68, 8.99], [-4.26, 5.3, 9.14], [-1.68, 1.24, 9.96], [-1.61, 3.91, 9.99], [-2.85, 2.62, 10.67], [-0.53, 5.28, 10.82], [-3.95, 3.98, 11.49], [-4.0, 1.3, 11.51], [-1.89, 2.54, 12.33], [-1.36, 5.24, 12.51], [-2.33, 1.25, 13.69], [-0.69, 1.57, 14.53], [-3.03, 2.97, 14.62], [-4.67, 3.29, 15.46], [-3.7, 4.67, 16.64], [-4.24, 2.01, 16.82], [-1.62, 3.3, 17.62], [-1.63, 0.62, 17.66], [-2.85, 4.66, 18.29], [-0.5, 1.94, 18.49], [-3.97, 0.62, 19.12], [-3.96, 3.31, 19.16], [-1.9, 4.59, 19.96], [-1.36, 1.94, 20.14], [-2.33, 3.32, 21.32], [-0.69, 3.63, 22.15], [-3.03, 5.04, 22.25], [-4.67, 5.35, 23.09], [-3.63, 1.34, 24.32], [-4.25, 4.03, 24.4], [-1.73, 5.21, 25.44], [-1.51, 2.54, 25.51], [-2.87, 1.3, 26.03], [-0.44, 3.99, 26.23], [-3.92, 2.76, 26.75], [-4.21, 0.05, 26.71], [-2.25, 1.05, 27.83], [-1.23, 3.91, 27.97], [-2.87, 4.74, 28.76], [-2.22, 0.05, 30.33], [-12.28, 0.84, 6.87], [-13.77, 1.3, 7.76], [-13.09, 2.68, 8.99], [-13.62, 5.3, 9.14], [-11.04, 1.24, 9.96], [-10.97, 3.91, 9.99], [-12.21, 2.62, 10.67], [-9.89, 5.28, 10.82], [-13.31, 3.98, 11.49], [-13.37, 1.3, 11.51], [-11.25, 2.54, 12.33], [-10.72, 5.24, 12.51], [-11.69, 1.25, 13.69], [-10.05, 1.57, 14.53], [-12.39, 2.97, 14.62], [-14.03, 3.29, 15.46], [-13.06, 4.67, 16.64], [-13.6, 2.01, 16.82], [-10.98, 3.3, 17.62], [-10.99, 0.62, 17.66], [-12.21, 4.66, 18.29], [-9.87, 1.94, 18.49], [-13.33, 0.62, 19.12], [-13.32, 3.31, 19.16], [-11.26, 4.59, 19.96], [-10.72, 1.94, 20.14], [-11.69, 3.32, 21.32], [-10.05, 3.63, 22.15], [-12.39, 5.04, 22.25], [-14.03, 5.35, 23.09], [-13.1, 1.36, 24.28], [-13.65, 4.09, 24.49], [-11.04, 5.3, 25.18], [-10.98, 2.64, 25.2], [-12.19, 1.33, 25.91], [-9.9, 3.98, 26.09], [-13.18, 2.74, 26.8], [-13.35, 0.07, 26.85], [-11.03, 1.34, 27.43], [-10.65, 4.07, 27.78], [-11.13, 0.41, 29.08], [-9.4, 1.0, 29.66], [-13.37, 4.49, 49.01], [-4.49, 4.76, 48.16], [-2.52, 0.5, 48.47], [-2.87, 3.36, 48.17], [-1.07, 4.55, 48.01], [-12.27, 4.03, 46.55], [-4.74, 1.29, 47.48], [-2.62, 1.77, 46.79], [-0.57, 0.65, 46.61], [-0.89, 3.15, 46.49], [-13.01, 2.09, 46.09], [-3.87, 2.43, 45.31], [-2.78, 5.28, 45.65], [-0.82, 4.79, 44.75], [-12.81, 0.54, 44.66], [-13.34, 3.27, 44.37], [-4.2, 4.3, 44.45], [-2.18, 3.71, 43.68], [-0.97, 1.02, 43.51], [-12.99, 1.7, 42.9], [-3.9, 0.62, 42.76], [-4.44, 3.19, 42.57], [-2.36, 2.11, 42.42], [-0.34, 2.79, 41.8], [-13.17, 0.1, 41.64], [-4.15, 4.81, 40.98], [-2.08, 0.53, 40.85], [-2.61, 3.29, 40.66], [-0.53, 4.38, 40.53], [-12.57, 3.72, 39.87], [-4.34, 1.03, 39.7], [-2.32, 1.71, 39.09], [-0.24, 0.64, 38.94], [-0.79, 3.2, 38.75], [-12.75, 2.12, 38.61], [-3.71, 2.8, 37.99], [-2.5, 0.11, 37.82], [-0.5, 4.83, 37.16], [-12.47, 0.55, 37.03], [-13.0, 3.3, 36.85], [-3.9, 4.39, 36.72], [-1.9, 3.73, 36.05], [-0.68, 1.04, 35.89], [-12.7, 1.76, 35.27], [-3.61, 0.66, 35.17], [-4.14, 3.21, 34.94], [-2.05, 2.14, 34.79], [-0.0, 2.83, 34.15], [-12.82, 0.27, 33.89], [-3.82, 4.82, 33.4], [-1.84, 0.56, 33.25], [-2.3, 3.32, 33.04], [-0.27, 4.48, 32.8], [-5.16, 3.79, 32.2], [-4.09, 1.14, 32.26], [-2.01, 1.78, 31.46], [-0.02, 0.62, 31.45], [-0.46, 3.11, 31.25], [-12.68, 2.03, 31.47], [-3.43, 2.69, 30.28], [-6.35, 4.49, 49.01], [-11.52, 4.76, 48.16], [-9.54, 0.5, 48.47], [-9.89, 3.36, 48.17], [-8.09, 4.55, 48.01], [-5.25, 4.03, 46.55], [-11.76, 1.29, 47.48], [-9.65, 1.77, 46.79], [-7.59, 0.65, 46.61], [-7.91, 3.15, 46.49], [-5.98, 2.09, 46.09], [-10.89, 2.43, 45.31], [-9.8, 5.28, 45.65], [-7.84, 4.79, 44.75], [-5.79, 0.54, 44.66], [-6.32, 3.27, 44.37], [-11.22, 4.3, 44.45], [-9.2, 3.71, 43.68], [-7.99, 1.02, 43.51], [-5.97, 1.7, 42.9], [-10.92, 0.62, 42.76], [-11.46, 3.19, 42.57], [-9.38, 2.11, 42.42], [-7.36, 2.79, 41.8], [-6.15, 0.1, 41.64], [-11.17, 4.81, 40.98], [-9.1, 0.53, 40.85], [-9.63, 3.29, 40.66], [-7.55, 4.38, 40.53], [-5.55, 3.72, 39.87], [-11.36, 1.03, 39.7], [-9.34, 1.71, 39.09], [-7.26, 0.64, 38.94], [-7.81, 3.2, 38.75], [-5.73, 2.12, 38.61], [-10.73, 2.8, 37.99], [-9.52, 0.11, 37.82], [-7.52, 4.83, 37.16], [-5.45, 0.55, 37.03], [-5.97, 3.3, 36.85], [-10.92, 4.39, 36.72], [-8.92, 3.73, 36.05], [-7.7, 1.04, 35.89], [-5.67, 1.7, 35.26], [-10.59, 0.69, 35.13], [-11.14, 3.25, 34.91], [-9.04, 2.14, 34.78], [-7.04, 2.75, 34.11], [-5.87, 5.43, 34.04], [-10.82, 4.86, 33.36], [-8.75, 0.49, 33.22], [-9.26, 3.27, 32.9], [-7.15, 4.37, 32.78], [-12.18, 3.81, 32.26], [-10.89, 1.05, 31.97], [-8.77, 1.68, 31.52], [-7.04, 0.6, 31.3], [-7.3, 3.09, 31.04], [-5.23, 2.12, 31.02], [-12.03, 2.03, 29.65]], "largest_force_eV_per_A": 0.231}, "notes_on_the_results": {"warnings": ["Te₂O₅'s bare levels, and so the dipole, are those of its partly filled plane, and may be far from a real surface's. So may the line-up, where the crystals hardly bond.", "In the slab of HfZrO₄, the elements' potentials have shifted from the bulk's by amounts that differ by 0.27 eV, and their mean places its edges.", "HfZrO₄'s bare levels, and so the dipole, are those of its partly filled plane, and may be far from a real surface's. So may the line-up, where the crystals hardly bond.", "The joined cell has rearranged, moving an atom of O in Te₂O₅ by 1.6 Å and an atom of O in HfZrO₄ by 1.9 Å, and another search could end elsewhere.", "The crystals have begun to react or mix, and the values include that. These atoms have lost at least half of their shortest bonds to their own crystal, and are bonded to the other: 1 O of HfZrO₄ (from Hf to Te).", "Alone, the slab of HfZrO₄ has rearranged, moving an atom of O by 1.3 Å. Its bare levels are that slab's, and the work is measured against it."]}, "run_times": ["structure search with the learned potential PET-MAD and D3 (246 atoms): 1,348 s on 16 vCPUs (AMD EPYC).", "r²SCAN+rVV10 potentials and edges of a bulk crystal in our DFT code, 2 runs (12 to 14 atoms): 6 to 13 s each on 16 vCPUs (AMD EPYC).", "HSE06 band edges of a bulk crystal in our DFT code, 2 runs (12 to 14 atoms): 9 to 17 s each on 16 vCPUs (AMD EPYC).", "r²SCAN+rVV10 relaxation of a slab in our DFT code, 6 runs (120 to 246 atoms): 173 to 4,249 s each on 16 vCPUs (AMD EPYC, Intel Xeon).", "r²SCAN+rVV10 single point of a slab in our DFT code, 5 runs (120 to 246 atoms): 38 to 914 s each on 16 vCPUs (AMD EPYC, Intel Xeon)."]}